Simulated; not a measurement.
{"formula": "PaCm2O6", "space_group": "Immm", "property": "band gap", "method": {"name": "HSE06, without phonons or spin–orbit coupling", "program": "dft"}, "notes": ["HSE06 exaggerates a metal's splitting of the spins, and can make a half-metal of one that really has no such gap, or no moments.", "The calculation keeps the crystal's symmetry, so it could miss a gap that needs orbitals or charges to order, or atoms to pair.", "The remaining notes are on the crystal's structure and ground state.", "Nearly all the compounds of Cm from which the hull is built are copies of like elements' compounds, so a missing competing phase is likelier than usual.", "Few compounds of Pa have been made, so a missing competing phase is likelier than usual.", "r²SCAN can choose the wrong magnetic order in a metal."], "caution": "Some of these results are doubtful; see the notes after them.", "values": {"band_gap_eV": 0.0, "gap_of_one_spin_eV": 5.12}, "structure": {"cell": {"a": 3.867, "b": 5.442, "c": 11.455}, "sites": [["Pa", "2a", 0, 0, 0], ["Cm", "4i", 0, 0, 0.3327], ["O", "4h", 0, 0.2624, 0.5], ["O", "8l", 0, 0.2435, 0.1605]], "relaxed_in": "r²SCAN", "starting_structure": "a guess, made by putting other elements into another crystal's structure, with its cell estimated from like compounds, by learned potentials and a fit to DFT's volumes"}, "ground_state": {"method": "r²SCAN", "program": "dft", "energy_above_hull_meV_per_atom": 0, "band_gap_eV": 0.0, "band_gap_with_spin_orbit_eV": 0.0, "magnetic_order": "ferromagnetic"}, "notes_on_the_results": {"notes": ["The valence and conduction bands overlap, by at least 0.56 eV.", "It is a half-metal in HSE06: the minority spin has a gap of 5.12 eV, with the Fermi level about 1.5 eV above the gap's lower edge.", "In r²SCAN it is a half-metal too.", "The remaining notes are on the crystal's structure and ground state.", "r²SCAN puts the filled 5f levels of protactinium too high and the empty ones too low, which can close a gap, and then makes its magnetic order unreliable. Such salts are usually insulators, so the real crystal may well have a gap."], "on_the_method": {"known_error": "In our tests HSE06 and r²SCAN disagreed on which magnets are half-metals, as on Co₂MnSi and Co₂FeSi, and we have no test of one spin's gap against measurement."}}, "run_times": {"this_property": ["HSE06 single point with band energies, 2 runs (9 atoms, 135 k-points, bands at 14 k-points, spin-polarised): 3.3 to 5.0 min each on 16 vCPUs.", "PBEsol+U single point, 3 runs (9 atoms, 32 k-points, spin-polarised): 11 to 12 s each on 4 vCPUs (Intel Xeon), summing to 35 s.", "PBEsol+U search for the lowest filling of the orbitals (9 atoms, 32 k-points, spin-polarised, light settings): 10 s on 4 vCPUs (Intel Xeon).", "Together these used 2.3 vCPU-hours."]}}